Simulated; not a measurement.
{"material": "Pm-3n Nb₃Ge(110) on Fd-3m La₂Hf₂O₇(110)", "family": "metals on semiconductors and insulators", "design": {"substrate": "La2Hf2O7", "film": "Nb3Ge", "fit": 1}, "method": "One abrupt interface between two stoichiometric slabs in vacuum, at 0 K, with the film strained to the substrate. Indices are on the axes of each space group's standard setting. Each crystal was relaxed beforehand in r²SCAN+rVV10 in VASP. The learned potential PET-MAD ranked its faces and endings, and with D3 chose the arrangement, and but for magnetic metals and some other magnets set the film's thinning and inner displacements and each slab's far face, which DFT holds as they are. r²SCAN+rVV10 in our DFT code (PAW, 480 eV, dipole correction) relaxed up to 6 Å on each side of the interface, and the same atoms of each slab alone, for up to three pairs of endings. The values are those of the pair with the highest work of separation less the cost of its two cuts, which is the potential's less what the bare slabs gain in DFT. Band edges are those of the unstrained bulk crystals in HSE06, plus any spin–orbit shift from r²SCAN in VASP, lined up by the atoms' potentials in each slab's middle, and followed to the interface along any field there.", "check_against_measurements": {"summary": "The barriers were compared with published measurements on 249 pairs, whatever face was measured and with a pair's two barriers related by its measured gap, and were 0.45 eV off for electrons and 0.53 for holes (root mean square), with the largest misses on wide gaps. Their differences between two substrates under one metal beat predicting none, though for electrons only narrowly without the gaps of over 5 eV, but those between two metals on one substrate didn't: they were 0.44 eV off against 0.38, though 70% of those measured at 0.2 eV or more had the right sign. The works were compared with those of 62 pairs, mostly from liquid drops on ceramics or glass and then raised by 28% (the median by which the solid metals' calculated surface energies exceed their liquids' measured surface tensions), and were 0.76 J/m² too high on average, most of all on nitrides, SiC and diamond, and their differences were worse than predicting none (1.04 against 0.54 J/m²). The dipole is unchecked. Where two metals' barriers were calculated to differ by 0.65 eV or more, the measured difference was typically a third of that, so a ranking of metals is the calculation's, and may not hold in real contacts. The 25 electron barriers that were calculated at 0.6 eV or less, with 1.5 eV or more for holes, were 0.5 eV too low on average. About a fifth of the library was added after this comparison: most of its magnets, ordered alloys and semimetals, every crystal of over 24 atoms, and those with Pr, Nd or a noble gas. Eleven electron barriers with those metals, seven of them Cr's, were then 0.77 eV off, or 0.43 without Cr on BN, which was 2.2 eV too low. Three more were stopped unfinished.", "properties": {"electron barrier": {"bar": "missed, with an error in a change of substrate of 0.63 eV, against a bar of 0.40 and 1.31 for predicting no change", "least_change_taken_as_resolved": "0.65 eV"}, "hole barrier": {"bar": "missed, with an error in a change of substrate of 0.80 eV, against a bar of 0.40 and 1.71 for predicting no change", "least_change_taken_as_resolved": "0.8 eV"}}, "failed": {"a barrier's change between two metals on one substrate": "an error of 0.44 eV, against a bar of 0.40 and 0.38 for predicting no change", "work of separation": "an error in a change of 1.04 J/m², against a bar of 0.45 and 0.54 for predicting no change"}}, "known_limit": "Against measurements of liquid metals on crystals with a gap, this method's works of separation did worse than predicting no change. They are those of ideal, clean faces, and can be many times the measured ones, above all on diamond, SiC and nitrides. Our DFT code often warns that a k-mesh, which is shifted off Γ, lacks the crystal's symmetry. For 107 bulk crystals with that warning, the HSE06 gaps were within 0.1 eV of VASP's. Its effect on the slabs is untested.", "warnings": ["Nothing tests how far the two crystals would react in time, or whether this interface could be grown. Other faces, endings or oxygen contents can give very different values."], "caution": "Some of these results are doubtful; see the notes after them.", "substrate": {"formula": "La2Hf2O7", "space_group": "Fd-3m", "lattice_lengths_A": [10.736, 10.736, 10.736], "face": "(110)", "cells_in_the_ending": 1, "outer_planes_before_relaxing": "O₂, LaHf at 0.3 Å, O₂ at 0.7 Å, La₂Hf₂O₆ at 2.2 Å (the cut goes through a plane of O₄, and leaves it partly filled, with O₂)", "on_the_relaxed_bare_face": "each element's outermost atom lies at a depth of 0.0 Å for O, 0.2 Å for La and 0.3 Å for Hf", "hse06_gap_eV": 5.9, "r2scan_rvv10_gap_without_spin_orbit_coupling_eV": 4.76, "spin_orbit_coupling_included": true, "bare_ionisation_energy_eV": 6.66, "bare_electron_affinity_eV": 0.76}, "film": {"formula": "Nb3Ge", "space_group": "Pm-3n", "lattice_lengths_A": [5.134, 5.134, 5.134], "face": "(110)", "cells_in_the_ending": 1, "outer_planes_before_relaxing": "Nb₂, Nb₂ at 0.9 Å, Nb₂ at 1.8 Å, Ge₂ at 2.7 Å", "on_the_relaxed_bare_face": "each element's outermost atom lies at a depth of 0.0 Å for Nb and 2.6 Å for Ge", "note": "The lattice lengths are the unstrained crystal's, and the bare levels the strained film's.", "bare_work_function_eV": 3.61}, "fit": "2 cells of Nb₃Ge(110) on 1 of La₂Hf₂O₇(110), with [1-10] along [1-10], in 81.5 Å² and 174 atoms; the film is strained by +4.6% and +4.6% in the plane and −3.4% along its normal", "values": {"electron_barrier_eV": 1.73, "hole_barrier_eV": 4.18, "work_of_separation_J_per_m2": 1.38, "shortest_distance_across_A": 2.09, "interface_dipole_eV": 1.12}, "standard_errors": {}, "definitions": {"electron_barrier_eV": "The substrate's conduction edge less the Fermi level.", "hole_barrier_eV": "The Fermi level less the substrate's valence edge.", "work_of_separation_J_per_m2": "The energy to part the interface into two relaxed slabs, with the film still strained.", "shortest_distance_across_A": "The shortest distance between an atom of the substrate and one of the film.", "interface_dipole_eV": "How far joining raises the film's levels against the substrate's, from where a common vacuum level puts them."}, "search": ["the learned potential PET-MAD, with D3's dispersion, relaxed 30 placings of 3 pairs of endings, and has a work of separation of 1.42 J/m² for this one", "La₂Hf₂O₇ ends, before relaxing and in one cell of its face, in O₂, LaHf at 0.3 Å, O₂ at 0.7 Å, La₂Hf₂O₆ at 2.2 Å (the cut goes through a plane of O₄, and leaves it partly filled, with O₂)", "Nb₃Ge ends, before relaxing and in one cell of its face, in Nb₂, Nb₂ at 0.9 Å, Nb₂ at 1.8 Å, Ge₂ at 2.7 Å"], "other_endings": ["in the same DFT with Nb₃Ge ending in Ge, Nb₂ at 0.9 Å, Nb₂ at 1.8 Å, Nb₂ at 2.7 Å (the cut goes through a plane of Ge₂, and leaves it partly filled, with Ge), which ranks 0.27 J/m² behind: electron barrier 2.08 eV, hole barrier 3.82 eV, dipole +1.59 eV and work of separation 1.11 J/m², with a bare work function of 4.43 eV for Nb₃Ge and Nb–O nearest across (its joined cell's furthest atom, of O, moved 0.95 Å)", "in the same DFT with Nb₃Ge ending in Ge₂, Nb₂ at 0.9 Å, Nb₂ at 1.8 Å, Nb₂ at 2.7 Å, which ranks 0.44 J/m² behind: electron barrier 2.19 eV, hole barrier 3.72 eV, dipole +1.87 eV and work of separation 0.94 J/m², with a bare work function of 4.81 eV for Nb₃Ge and Ge–O nearest across (its joined cell's furthest atom, of O, moved 0.63 Å)"], "bonding": "shortest distance across 2.09 Å (Nb–O, the film's atom first); contacts within 1.17 times their covalent radii and 0.7 Å of both atoms' shortest: Nb–O 6.1 per nm² at 2.09–2.27 Å, Nb–La 2.5 per nm² at 2.73–3.38 Å, Nb–Hf 2.5 per nm² at 3.40–3.48 Å", "structure": {"cell_A": [[7.592, 0.0, 0.0], [0.0, 10.736, 0.0], [0.0, 0.0, 48.0]], "symbols": "O O La Hf O O La La Hf Hf O O O O O O O O O O La La Hf Hf O O O O La La Hf Hf O O O O O O O O O O La La Hf Hf O O O O La La Hf Hf O O O O O O O O O O La La Hf Hf O O O O La La Hf Hf O O O O O O O O O O La La Hf Hf O O O O La La Hf Hf O O O O O O O O La Hf O O Ge Ge Nb Nb Nb Nb Nb Nb Ge Ge Nb Nb Nb Nb Nb Nb Ge Ge Nb Nb Nb Nb Nb Nb Ge Ge Nb Nb Nb Nb Nb Nb Ge Ge Nb Nb Nb Nb Nb Nb Ge Ge Nb Nb Nb Nb Nb Nb Ge Ge Nb Nb Nb Nb Nb Nb Ge Ge Nb Nb Nb Nb Nb Nb", "substrate_atoms": 110, "positions_from_the_learned_potential_A": [[5.9, 8.11, 7.18], [1.69, 8.11, 7.18], [3.79, 9.57, 7.39], [7.59, 9.23, 7.52], [1.48, 0.01, 7.74], [6.12, 0.01, 7.74], [1.92, 6.7, 9.15], [5.67, 6.7, 9.15], [1.8, 1.2, 9.34], [5.79, 1.2, 9.34], [3.79, 8.3, 9.21], [0.0, 5.51, 9.29], [0.0, 2.12, 9.27], [3.8, 0.72, 9.02], [0.0, 8.55, 9.33], [3.8, 5.18, 9.26], [1.58, 10.7, 10.84], [2.26, 2.7, 10.71], [5.34, 2.7, 10.7], [6.01, 10.7, 10.84], [7.59, 4.04, 11.01], [3.8, 9.26, 11.25], [7.59, 9.32, 11.23], [3.79, 4.1, 11.03], [6.01, 8.07, 11.52], [5.35, 5.36, 11.53], [2.24, 5.36, 11.53], [1.58, 8.07, 11.52], [5.69, 1.34, 13.05], [1.9, 1.34, 13.05], [5.69, 6.71, 13.05], [1.9, 6.71, 13.05], [7.59, 2.68, 13.05], [3.8, 10.74, 13.05], [3.8, 7.57, 13.05], [0.0, 5.85, 13.05], [3.8, 3.16, 13.05], [0.0, 10.26, 13.05], [5.35, 5.37, 14.61], [6.03, 8.05, 14.61], [1.56, 8.05, 14.61], [2.24, 5.37, 14.61], [3.8, 9.39, 14.95], [0.0, 4.03, 14.95], [3.8, 4.03, 14.95], [0.0, 9.39, 14.95], [2.24, 2.68, 15.29], [1.56, 10.74, 15.29], [6.03, 10.74, 15.29], [5.35, 2.68, 15.29], [1.9, 6.71, 16.85], [5.69, 6.71, 16.85], [1.9, 1.34, 16.85], [5.69, 1.34, 16.85], [3.8, 8.05, 16.85], [0.0, 5.37, 16.85], [0.0, 2.2, 16.85], [3.8, 0.48, 16.85], [0.0, 8.53, 16.85], [3.8, 4.89, 16.85], [1.56, 0.0, 18.41], [2.24, 2.68, 18.41], [5.35, 2.68, 18.41], [6.03, 0.0, 18.41], [0.0, 4.03, 18.75], [3.8, 9.39, 18.75], [0.0, 9.39, 18.75], [3.8, 4.03, 18.75], [6.03, 8.05, 19.09], [5.35, 5.37, 19.09], [2.24, 5.37, 19.09], [1.56, 8.05, 19.09], [5.68, 1.39, 20.57], [1.93, 1.4, 20.59], [5.7, 6.68, 20.6], [1.88, 6.67, 20.61], [0.0, 2.7, 20.68], [3.81, 0.0, 20.66], [3.79, 7.56, 20.66], [7.59, 5.86, 20.64], [3.81, 3.17, 20.68], [7.57, 10.25, 20.68], [5.34, 5.36, 22.16], [6.03, 8.07, 22.17], [1.55, 8.05, 22.19], [2.23, 5.36, 22.18], [3.77, 9.22, 22.43], [0.02, 4.08, 22.65], [3.79, 4.09, 22.65], [0.01, 9.33, 22.53], [2.22, 2.71, 22.92], [1.64, 10.72, 22.85], [5.98, 10.7, 22.96], [5.41, 2.74, 22.96], [1.93, 6.67, 24.48], [5.63, 6.72, 24.34], [1.81, 1.27, 24.32], [5.82, 1.33, 24.33], [3.75, 8.36, 24.56], [7.57, 5.49, 24.42], [0.04, 2.18, 24.49], [3.82, 1.2, 24.83], [7.57, 8.54, 24.43], [3.79, 5.14, 24.42], [1.55, 10.47, 25.7], [6.26, 0.12, 26.06], [3.81, 10.07, 26.28], [0.08, 9.14, 26.39], [6.04, 7.65, 26.54], [1.12, 7.35, 26.75], [3.88, 6.13, 40.82], [0.21, 8.82, 40.82], [3.13, 8.81, 40.22], [0.98, 6.13, 40.22], [5.85, 7.47, 39.33], [5.85, 10.15, 39.33], [1.24, 8.8, 38.41], [2.87, 6.12, 38.4], [0.13, 6.12, 37.56], [3.98, 8.8, 37.55], [6.77, 8.8, 36.74], [4.93, 6.12, 36.75], [2.06, 7.46, 35.81], [2.06, 10.15, 35.81], [4.91, 8.8, 34.9], [6.78, 6.12, 34.91], [3.95, 6.12, 34.05], [0.16, 8.8, 34.05], [2.99, 8.8, 33.2], [1.12, 6.12, 33.2], [5.87, 7.45, 32.31], [5.85, 10.14, 32.33], [1.11, 8.83, 31.38], [2.99, 6.11, 31.37], [0.2, 6.17, 30.57], [3.95, 8.8, 30.66], [6.74, 8.89, 29.65], [5.06, 6.0, 29.64], [2.02, 7.48, 28.63], [1.96, 10.15, 29.07], [4.84, 8.18, 28.13], [7.11, 6.31, 27.91], [3.88, 0.76, 40.82], [0.21, 3.45, 40.82], [3.13, 3.44, 40.22], [0.98, 0.76, 40.22], [5.85, 2.1, 39.33], [5.85, 4.78, 39.33], [1.24, 3.43, 38.41], [2.87, 0.75, 38.4], [0.13, 0.75, 37.56], [3.98, 3.44, 37.55], [6.77, 3.43, 36.74], [4.93, 0.75, 36.75], [2.06, 2.1, 35.81], [2.06, 4.78, 35.81], [4.91, 3.44, 34.9], [6.78, 0.75, 34.91], [3.95, 0.75, 34.05], [0.16, 3.43, 34.05], [2.99, 3.43, 33.2], [1.12, 0.75, 33.2], [5.84, 2.09, 32.31], [5.87, 4.78, 32.31], [1.09, 3.43, 31.32], [3.01, 0.75, 31.37], [0.07, 0.79, 30.64], [3.99, 3.41, 30.65], [6.68, 3.44, 29.44], [4.94, 0.76, 29.56], [2.04, 2.08, 28.96], [2.14, 4.7, 29.02], [4.63, 3.54, 28.06], [6.86, 0.81, 27.99]], "relaxed_positions_A": [[5.9, 8.11, 7.18], [1.69, 8.11, 7.18], [3.79, 9.57, 7.39], [7.59, 9.23, 7.52], [1.48, 0.01, 7.74], [6.12, 0.01, 7.74], [1.92, 6.7, 9.15], [5.67, 6.7, 9.15], [1.8, 1.2, 9.34], [5.79, 1.2, 9.34], [3.79, 8.3, 9.21], [0.0, 5.51, 9.29], [0.0, 2.12, 9.27], [3.8, 0.72, 9.02], [0.0, 8.55, 9.33], [3.8, 5.18, 9.26], [1.58, 10.7, 10.84], [2.26, 2.7, 10.71], [5.34, 2.7, 10.7], [6.01, 10.7, 10.84], [7.59, 4.04, 11.01], [3.8, 9.26, 11.25], [7.59, 9.32, 11.23], [3.79, 4.1, 11.03], [6.01, 8.07, 11.52], [5.35, 5.36, 11.53], [2.24, 5.36, 11.53], [1.58, 8.07, 11.52], [5.69, 1.34, 13.05], [1.9, 1.34, 13.05], [5.69, 6.71, 13.05], [1.9, 6.71, 13.05], [7.59, 2.68, 13.05], [3.8, 10.74, 13.05], [3.8, 7.57, 13.05], [0.0, 5.85, 13.05], [3.8, 3.16, 13.05], [0.0, 10.26, 13.05], [5.35, 5.37, 14.61], [6.03, 8.05, 14.61], [1.56, 8.05, 14.61], [2.24, 5.37, 14.61], [3.8, 9.39, 14.95], [0.0, 4.03, 14.95], [3.8, 4.03, 14.95], [0.0, 9.39, 14.95], [2.24, 2.68, 15.29], [1.56, 10.74, 15.29], [6.03, 10.74, 15.29], [5.35, 2.68, 15.29], [1.9, 6.71, 16.85], [5.69, 6.71, 16.85], [1.9, 1.34, 16.85], [5.69, 1.34, 16.85], [3.8, 8.05, 16.85], [0.0, 5.37, 16.85], [0.0, 2.2, 16.85], [3.8, 0.48, 16.85], [0.0, 8.53, 16.85], [3.8, 4.89, 16.85], [1.56, 0.0, 18.41], [2.24, 2.68, 18.41], [5.35, 2.68, 18.41], [6.03, 0.0, 18.41], [0.0, 4.03, 18.75], [3.8, 9.39, 18.75], [0.0, 9.39, 18.75], [3.8, 4.03, 18.75], [6.03, 8.05, 19.09], [5.35, 5.37, 19.09], [2.24, 5.37, 19.09], [1.56, 8.05, 19.09], [5.68, 1.39, 20.62], [1.92, 1.4, 20.63], [5.71, 6.68, 20.62], [1.88, 6.67, 20.64], [0.0, 2.71, 20.67], [3.8, 0.0, 20.65], [3.79, 7.56, 20.64], [7.59, 5.86, 20.62], [3.8, 3.18, 20.66], [7.56, 10.26, 20.67], [5.35, 5.36, 22.16], [6.03, 8.06, 22.18], [1.54, 8.06, 22.16], [2.24, 5.36, 22.19], [3.73, 9.21, 22.45], [0.03, 4.08, 22.66], [3.8, 4.09, 22.66], [0.0, 9.33, 22.53], [2.23, 2.7, 22.89], [1.62, 10.74, 22.83], [5.98, 10.71, 22.95], [5.41, 2.72, 22.91], [1.97, 6.59, 24.66], [5.65, 6.72, 24.37], [1.81, 1.28, 24.32], [5.82, 1.34, 24.32], [3.72, 8.3, 24.53], [7.58, 5.51, 24.4], [0.03, 2.19, 24.45], [3.81, 1.14, 24.77], [7.58, 8.55, 24.43], [3.82, 5.09, 24.43], [1.53, 10.48, 25.67], [6.27, 0.16, 26.03], [3.81, 10.08, 26.3], [0.03, 9.21, 26.36], [5.96, 7.83, 26.48], [0.99, 7.39, 26.79], [3.78, 6.23, 40.78], [0.11, 8.92, 40.78], [3.03, 8.91, 40.18], [0.88, 6.23, 40.18], [5.75, 7.57, 39.28], [5.75, 10.25, 39.28], [1.14, 8.9, 38.36], [2.77, 6.22, 38.36], [0.03, 6.22, 37.51], [3.88, 8.9, 37.51], [6.67, 8.9, 36.7], [4.83, 6.22, 36.7], [1.96, 7.56, 35.76], [1.96, 10.25, 35.76], [4.82, 8.9, 34.86], [6.68, 6.22, 34.86], [3.86, 6.22, 34.01], [0.06, 8.9, 34.01], [2.89, 8.9, 33.15], [1.02, 6.21, 33.16], [5.76, 7.54, 32.31], [5.76, 10.24, 32.31], [1.0, 8.89, 31.34], [2.93, 6.23, 31.35], [0.03, 6.26, 30.54], [3.91, 8.92, 30.62], [6.66, 9.05, 29.62], [4.91, 6.03, 29.61], [1.91, 7.57, 28.67], [1.92, 10.24, 29.09], [4.7, 8.23, 28.1], [7.0, 6.39, 27.9], [3.78, 0.86, 40.78], [0.11, 3.55, 40.78], [3.03, 3.54, 40.18], [0.88, 0.86, 40.18], [5.75, 2.2, 39.28], [5.75, 4.88, 39.28], [1.14, 3.53, 38.36], [2.77, 0.85, 38.36], [0.03, 0.85, 37.51], [3.88, 3.53, 37.51], [6.67, 3.53, 36.7], [4.83, 0.85, 36.7], [1.96, 2.19, 35.76], [1.96, 4.88, 35.76], [4.82, 3.53, 34.86], [6.68, 0.85, 34.86], [3.86, 0.85, 34.01], [0.06, 3.53, 34.01], [2.89, 3.53, 33.15], [1.02, 0.85, 33.16], [5.75, 2.19, 32.29], [5.76, 4.87, 32.31], [0.98, 3.55, 31.32], [2.93, 0.85, 31.33], [-0.03, 0.9, 30.61], [3.93, 3.49, 30.6], [6.6, 3.46, 29.46], [4.85, 0.92, 29.54], [1.92, 2.19, 28.97], [2.02, 4.82, 29.03], [4.49, 3.7, 27.99], [6.87, 0.93, 27.99]], "largest_force_eV_per_A": 0.06}, "notes_on_the_results": {"warnings": ["La₂Hf₂O₇'s bare levels, and so the dipole, are those of its partly filled plane, and may be far from a real surface's. So may the line-up, where the crystals hardly bond."]}, "run_times": ["structure search with the learned potential PET-MAD and D3 (174 atoms): 494 s on 16 vCPUs (AMD EPYC).", "r²SCAN+rVV10 potentials and edges of a bulk crystal in our DFT code (22 atoms): 9 s on 16 vCPUs (AMD EPYC).", "HSE06 band edges of a bulk crystal in our DFT code (22 atoms): 20 s on 60 vCPUs (AMD EPYC).", "r²SCAN+rVV10 relaxation of a slab in our DFT code, 7 runs (64 to 174 atoms): 75 to 1,281 s each on 16 vCPUs (AMD EPYC, Intel Xeon).", "r²SCAN+rVV10 single point of a slab in our DFT code, 3 runs (174 atoms): 272 to 291 s each on 60 vCPUs (AMD EPYC, Intel Xeon).", "r²SCAN+rVV10 single point of a slab in our DFT code, 4 runs (64 to 110 atoms): 64 to 148 s each on 16 vCPUs (AMD EPYC, Intel Xeon)."]}